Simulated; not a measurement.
{"property": "how strain changes a point defect's energies", "host": "wurtzite GaN", "formula": "GaN", "defect": "O on a site of N paired with a vacancy of N", "symbol": "O_N–v_N", "method": "Plane-wave PAW DFT, in a supercell of 300 sites with one k-point at Γ, Gaussian smearing of 0.01 eV and no symmetry, at 0 K and without vibrations, dispersion or spin–orbit coupling. Each charge starts from its own lowest site, structure and spin, which a search of many sites, rebonded shapes and random moves had found in r²SCAN and HSE06, without strain and with an older build. HSE06 relaxed the atoms to 0.005 eV/Å without strain, and to 0.01 at each strain of the series. DD-r²SCAN and r²SCAN each moved the atoms again, without strain. Each method has its own lattice and elastic constants, and its cutoff's middle is 510 eV in HSE06, 570 eV in DD-r²SCAN and 570 eV in r²SCAN. DD-r²SCAN is a dielectric-dependent global hybrid on r²SCAN, whose 18.4% of exact exchange is the inverse of r²SCAN's optical permittivity. G₀W₀ gives only the slope of the host's gap, on r²SCAN's orbitals and lattice and among 6×6×2 k-points, and warned that its gap or screening isn't converged. Each relaxed cell was searched for lower electronic states, with an open shell's net spin held. A strained one starts from the unstrained structure and magnetic order, so another form may come lower under strain. Dipoles come from the stress less the perfect supercell's, averaged over the defect's own symmetry. Charged formation energies have Kumagai and Oba's correction, with r²SCAN's static permittivity and its slope in the strain. Their dipoles take the band edge's own slope, in place of the program's estimated offset.", "known_error": "Against measurements, and as a share of their mean size, HSE06 missed the volumes of 12 dopants in Si, Ge, GaAs and diamond by 20% on average, the pressure shifts of 16 levels in Si, Ge, GaAs and InP by 19%, and the traceless dipoles of 6 defects in Si and diamond by 26%, with every clear sign right. Most of those levels' shifts are largely the band's own. No other host was checked, and so no oxide or nitride.", "definitions": "Strain and stress are positive in tension. The conventional cell's a lies along x and its b in the plane of x and y, and tensors are listed as xx, yy, zz, yz, xz and xy. The elastic dipole is minus the formation energy's slope in the strain, with the atoms' chemical potentials fixed. The relaxation volume is that energy's slope in the pressure, where 1 Å³ is 6.24 meV/GPa. It's the crystal's change of volume at a fixed number of sites. An atom's listed neighbours are only its nearest, and may leave out bonds that are over about a tenth longer. So these volumes and the series leave out the new site that a vacancy's atom may take elsewhere, which its formation volume and enthalpy would include. A charged defect's values depend on where its electrons go, and have the Fermi level tied to the valence band's top unless they name the conduction band. Where a strain splits either edge, dipoles and slopes take its mean, while the series takes the highest valence state and the lowest conduction one. Under biaxial strain the crystal is a film on the named plane with a free face, and under uniaxial stress a bar along the named direction with free sides, both by linear elasticity. Slopes are for the printed orientation under each equivalent plane or direction. The series takes at each sign the one that lowers the energy most, as if the defect could turn. Each charge is oriented and turned by itself, so the difference of two charges' printed slopes needn't be a level's. The values hold only for the printed form and its copies under the host's symmetry. Any form on an unlike site or along an unlike bond (basal instead of along c, or the reverse) wasn't strained, though it can lie close in energy and have slopes of the other sign.", "notes": ["At the charge +2: In the search this pair lay above its separated parts at every Fermi level, so it isn't bound, and would last only while they can't move.", "By the search it can also take the charge +4, at which it wasn't strained."], "host_crystal": {"space_group": "P6_3mc", "a_b_c_Å": {"HSE06": [3.185, 3.185, 5.178], "DD-r²SCAN": [3.171, 3.171, 5.157], "r²SCAN": [3.184, 3.184, 5.184]}, "volume_per_atom_Å3": {"HSE06": 11.37, "DD-r²SCAN": 11.23, "r²SCAN": 11.38}, "bulk_modulus_GPa": {"HSE06": 199, "DD-r²SCAN": 209, "r²SCAN": 196}, "elastic_constants_in_HSE06_GPa": {"C11": 368, "C12": 134, "C13": 96, "C33": 402, "C44": 101, "C66": 117}, "band_gap_eV": {"HSE06": 3.22, "DD-r²SCAN": 3.81, "r²SCAN": 2.37}, "gap_under_pressure_meV_per_GPa": {"HSE06": 38.6, "DD-r²SCAN": 37.6, "r²SCAN": 35.7, "G₀W₀": 46.2}, "dipole_to_add_per_unit_charge_for_the_conduction_band_in_HSE06_eV": [5.9, 5.9, 11.2, 0.0, 0.0, 0.0]}, "states": [{"charge": 2, "net_spin_μB": 0, "structure_in_HSE06": {"point_group_within_0.1_Å": "1", "in_words": "One O has 4 Ga at 2.02 to 2.05 Å, and lies on a site of N, which in the perfect crystal has 4 neighbours at a mean 1.95 Å. A site of N, which in the perfect crystal has 4 neighbours at a mean 1.95 Å, is empty, with 1 Ga at 1.81 Å and 3 Ga at 2.00 to 2.06 Å from its middle.", "nearest_atoms_Å": ["O -0.79 1.37 0.00", "Ga -0.71 -0.57 0.63", "Ga 2.41 -0.42 0.67", "Ga 0.85 2.35 0.67", "Ga -0.81 1.40 -2.04", "Ga -2.46 2.34 0.66", "Ga 0.78 -3.32 0.68", "Ga 0.78 -1.36 -2.06"]}, "Bader_charges_and_volumes_in_HSE06": "O -1.36 e and 13.0 Å³; the perfect host's Ga +1.69 e and 9.1 Å³; the perfect host's N -1.69 e and 13.7 Å³", "elastic_dipole_eV": {"HSE06": [1.5, 3.7, -3.0, -0.6, 0.6, 0.1], "DD-r²SCAN": [1.2, 3.5, -3.5, -0.7, 0.7, 0.1], "r²SCAN": [1.9, 4.1, -2.9, -0.6, 0.7, 0.1]}, "relaxation_volume_Å3": {"HSE06": 0.6, "DD-r²SCAN": 0.3, "r²SCAN": 0.8}, "relaxation_volume_with_the_Fermi_level_at_the_conduction_band_Å3": {"HSE06": 13.0, "DD-r²SCAN": 12.4, "r²SCAN": 12.3}, "slopes_of_the_formation_energy": {"meV_per_%_of_biaxial_strain": {"(0 0 1)": {"HSE06": -66, "DD-r²SCAN": -64, "r²SCAN": -74}}, "meV_per_%_of_strain_under_uniaxial_stress": {"[1 0 0]": {"HSE06": -8, "DD-r²SCAN": -6, "r²SCAN": -10}, "[1 1 0]": {"HSE06": -31, "DD-r²SCAN": -31, "r²SCAN": -34}, "[0 1 0]": {"HSE06": -28, "DD-r²SCAN": -28, "r²SCAN": -31}}}}, {"charge": 1, "net_spin_μB": 1, "structure_in_HSE06": {"point_group_within_0.04_Å": "m", "in_words": "One O has 4 Ga at 1.97 to 2.11 Å, and lies 0.18 Å from a site of N, which in the perfect crystal has 4 neighbours at a mean 1.95 Å. A site of N, which in the perfect crystal has 4 neighbours at a mean 1.95 Å, is empty, with 4 Ga at 1.83 to 1.95 Å from its middle. The largest moments, in μB, are 0.21 on Ga, 0.13 on Ga and 0.13 on Ga.", "nearest_atoms_Å": ["O 0.00 0.99 -1.35", "Ga 0.00 -0.93 -0.47", "Ga 0.00 0.80 1.88", "Ga 1.54 -1.96 2.05", "Ga -1.54 -1.96 2.05", "Ga 0.00 0.89 -3.32", "Ga 1.66 1.82 -0.61", "Ga -1.66 1.82 -0.61"]}, "Bader_charges_and_volumes_in_HSE06": "O -1.37 e and 12.6 Å³", "elastic_dipole_eV": {"HSE06": [-3.4, 1.8, -1.5, -4.6, 0.0, 0.0], "DD-r²SCAN": [-4.0, 1.5, -2.0, -4.8, 0.0, 0.0], "r²SCAN": [-3.2, 1.7, -1.3, -4.4, 0.0, 0.0]}, "relaxation_volume_Å3": {"HSE06": -0.8, "DD-r²SCAN": -1.2, "r²SCAN": -0.8}, "relaxation_volume_with_the_Fermi_level_at_the_conduction_band_Å3": {"HSE06": 5.4, "DD-r²SCAN": 4.9, "r²SCAN": 4.9}, "slopes_of_the_formation_energy": {"meV_per_%_of_biaxial_strain": {"(0 0 1)": {"HSE06": 8, "DD-r²SCAN": 15, "r²SCAN": 9}}, "meV_per_%_of_strain_under_uniaxial_stress": {"[1 0 0]": {"HSE06": 37, "DD-r²SCAN": 42, "r²SCAN": 36}, "[1 1 0], [0 1 0]": {"HSE06": -15, "DD-r²SCAN": -13, "r²SCAN": -13}}}}, {"charge": 0, "net_spin_μB": 0, "structure_in_HSE06": {"point_group_within_0.1_Å": "m", "in_words": "One O has 3 Ga at 1.92 to 1.97 Å and 1 Ga at 2.23 Å, and lies 0.34 Å from a site of N, which in the perfect crystal has 4 neighbours at a mean 1.95 Å. A site of N, which in the perfect crystal has 4 neighbours at a mean 1.95 Å, is empty, with 4 Ga at 1.75 to 1.86 Å from its middle.", "nearest_atoms_Å": ["O 0.00 1.06 -1.39", "Ga 0.00 -0.92 -0.35", "Ga 0.00 0.71 1.76", "Ga 1.39 -2.07 2.10", "Ga -1.39 -2.07 2.10", "Ga 0.00 0.84 -3.30", "Ga 1.65 1.78 -0.58", "Ga -1.65 1.78 -0.58"]}, "Bader_charges_and_volumes_in_HSE06": "O -1.38 e and 12.5 Å³", "elastic_dipole_eV": {"HSE06": [-8.5, 5.3, -1.5, -7.6, 0.0, 0.0], "DD-r²SCAN": [-9.4, 5.1, -2.0, -8.0, 0.0, 0.0], "r²SCAN": [-8.7, 4.4, -1.2, -7.4, 0.0, 0.0]}, "relaxation_volume_Å3": {"HSE06": -1.3, "DD-r²SCAN": -1.6, "r²SCAN": -1.5}, "slopes_of_the_formation_energy": {"meV_per_%_of_biaxial_strain": {"(0 0 1)": {"HSE06": 26, "DD-r²SCAN": 34, "r²SCAN": 37}}, "meV_per_%_of_strain_under_uniaxial_stress": {"[1 0 0]": {"HSE06": 100, "DD-r²SCAN": 107, "r²SCAN": 99}, "[1 1 0], [0 1 0]": {"HSE06": -37, "DD-r²SCAN": -37, "r²SCAN": -31}}}}], "levels": [{"transition": "(+2/+1)", "notes": ["These charges' lowest forms are different centres, on unlike sites, along unlike axes or with their parts exchanged. So this level and its shifts hold only if the defect can move from one to the other."], "above_the_valence_band_eV": {"HSE06": 2.48, "DD-r²SCAN": 2.65, "r²SCAN": 1.83}, "growth_of_its_distance_from_the_valence_band_meV_per_GPa": {"HSE06": -9, "DD-r²SCAN": -9, "r²SCAN": -10}, "growth_of_its_distance_from_the_conduction_band_meV_per_GPa": {"HSE06": 47, "DD-r²SCAN": 47, "r²SCAN": 46}}, {"transition": "(+1/0)", "above_the_valence_band_eV": {"HSE06": 2.56, "DD-r²SCAN": 2.85, "r²SCAN": 2.0}, "growth_of_its_distance_from_the_valence_band_meV_per_GPa": {"HSE06": -3, "DD-r²SCAN": -3, "r²SCAN": -4}, "growth_of_its_distance_from_the_conduction_band_meV_per_GPa": {"HSE06": 41, "DD-r²SCAN": 40, "r²SCAN": 40}}], "agreement_of_the_methods": "Each of the defect's volumes and slopes has 3 methods. Of the 19 that aren't close to zero, they agree on every sign, and their range is a median 13% of the largest size. They agree on the order of the charges' volumes.", "series_in_HSE06": {"hydrostatic_pressure": {"volume_change_%": [-1.5, 0.0, 1.5], "pressure_GPa": [3.09, 0.0, -2.88], "band_gap_eV": [3.341, 3.225, 3.11], "charge_+2": {"change_in_formation_energy_meV": [4, 0, -17], "the_same_at_the_conduction_band_meV": [236, 0, -247], "mean_distance_from_O_to_its_4_nearest_Ga_Å": [2.025, 2.037, 2.049], "mean_distance_from_an_empty_site_of_N_to_its_neighbours_Å": [1.957, 1.983, 2.008]}, "charge_+1": {"change_in_formation_energy_meV": [-23, 0, 8], "the_same_at_the_conduction_band_meV": [93, 0, -107], "mean_distance_from_O_to_its_4_nearest_Ga_Å": [2.007, 2.019, 2.03], "mean_distance_from_an_empty_site_of_N_to_its_neighbours_Å": [1.872, 1.895, 1.919]}, "charge_0": {"change_in_formation_energy_meV": [-31, 0, 17], "mean_distance_from_O_to_its_3_nearest_Ga_Å": [1.945, 1.953, 1.961], "mean_distance_from_an_empty_site_of_N_to_its_neighbours_Å": [1.801, 1.819, 1.836]}, "(+2/+1)_between_different_centres_above_the_valence_band_eV": [2.455, 2.481, 2.506], "(+1/0)_above_the_valence_band_eV": [2.556, 2.564, 2.573]}, "biaxial_strain_on_(0 0 1)": {"strain_%": [-2.0, -1.0, 0.0, 1.0, 2.0], "stress_GPa": [-9.77, -4.71, 0.0, 4.37, 8.4], "volume_change_per_unit_strain": 1.52, "band_gap_eV": [3.321, 3.282, 3.225, 3.094, 2.944], "rise_of_the_valence_top_beyond_its_mean_slope_meV": [15, 4, 0, 62, 137], "charge_+2": {"change_in_formation_energy_meV": [95, 57, 0, 40, 74], "the_same_at_the_conduction_band_meV": [287, 171, 0, -221, -488], "mean_distance_from_O_to_its_4_nearest_Ga_Å": [2.015, 2.026, 2.037, 2.049, 2.06], "mean_distance_from_an_empty_site_of_N_to_its_neighbours_Å": [1.941, 1.96, 1.983, 2.005, 2.029]}, "charge_+1": {"change_in_formation_energy_meV": [-132, -36, 0, 39, 36], "the_same_at_the_conduction_band_meV": [-36, 21, 0, -92, -245], "mean_distance_from_O_to_its_4_nearest_Ga_Å": [1.991, 2.003, 2.019, 2.036, 2.058], "mean_distance_from_an_empty_site_of_N_to_its_neighbours_Å": [1.858, 1.876, 1.895, 1.916, 1.937]}, "charge_0": {"change_in_formation_energy_meV": [-178, -56, 0, -4, -71], "mean_distance_from_O_to_its_3_nearest_Ga_Å": [1.946, 1.952, 1.953, 1.948, 1.938], "mean_distance_from_an_empty_site_of_N_to_its_neighbours_Å": [1.789, 1.804, 1.819, 1.832, 1.845]}, "(+2/+1)_between_different_centres_above_the_valence_band_eV": [2.254, 2.388, 2.481, 2.48, 2.444], "(+1/0)_above_the_valence_band_eV": [2.518, 2.544, 2.564, 2.521, 2.457]}, "uniaxial_stress_along_[1 0 0]_unless_another_is_named": {"strain_%": [-1.0, 0.0, 1.0], "stress_GPa": [-3.15, 0.0, 3.02], "volume_change_per_unit_strain": 0.52, "band_gap_eV": [3.206, 3.225, 3.166], "rise_of_the_valence_top_beyond_its_mean_slope_meV": [39, 0, 36], "charge_+2": {"direction": ["[1 0 0]", null, "[1 1 0]"], "change_in_formation_energy_meV": [79, 0, 34], "the_same_at_the_conduction_band_meV": [41, 0, -84], "mean_distance_from_O_to_its_4_nearest_Ga_Å": [2.033, 2.037, 2.042], "mean_distance_from_an_empty_site_of_N_to_its_neighbours_Å": [1.976, 1.983, 1.992]}, "charge_+1": {"direction": ["[1 0 0]", null, "[1 1 0]"], "change_in_formation_energy_meV": [-4, 0, 12], "the_same_at_the_conduction_band_meV": [-23, 0, -47], "mean_distance_from_O_to_its_4_nearest_Ga_Å": [2.014, 2.019, 2.025], "mean_distance_from_an_empty_site_of_N_to_its_neighbours_Å": [1.887, 1.895, 1.901]}, "charge_0": {"direction": ["[1 0 0]", null, "[1 1 0]"], "change_in_formation_energy_meV": [-106, 0, -45], "mean_distance_from_O_to_its_3_nearest_Ga_Å": [1.948, 1.953, 1.949], "mean_distance_from_an_empty_site_of_N_to_its_neighbours_Å": [1.813, 1.819, 1.822]}, "(+2/+1)_between_different_centres_above_the_valence_band_eV": [2.398, 2.481, 2.46], "(+1/0)_above_the_valence_band_eV": [2.463, 2.564, 2.508]}}, "run_times": ["HSE06 relaxation and search for lower states of the perfect supercell, in the DFT code (300 atoms): 44 s on one H100.", "HSE06 relaxation and search for lower states, in the DFT code, 2 runs (299 atoms): 48 to 62 s each on one H200.", "HSE06 relaxations and searches for lower states under strain of the perfect supercell, in the DFT code, 4 runs (300 atoms): 83 to 145 s each on one H200.", "HSE06 relaxations and searches for lower states under strain, in the DFT code, 3 runs (299 atoms): 337 to 378 s each on one H200.", "HSE06 relaxation and search for lower states, in the DFT code (299 atoms): 57 s on one H100.", "DD-r²SCAN relaxation and search for lower states of the perfect supercell, in the DFT code (300 atoms): 58 s on one H200.", "DD-r²SCAN relaxation and search for lower states, in the DFT code, 3 runs (299 atoms): 61 to 82 s each on one H200.", "r²SCAN relaxation and search for lower states of the perfect supercell, in the DFT code (300 atoms): 103 s on 32 vCPUs (AMD EPYC).", "r²SCAN relaxation and search for lower states, in the DFT code, 3 runs (299 atoms): 73 to 200 s each on 32 vCPUs (AMD EPYC)."]}